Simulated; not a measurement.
{"series": "On amorphous Al₂O₃ with 7.2 F per nm², one Al atom takes one CO after another", "what_changes": "their number", "about": "These values are gathered from the members' own records, and the series may have further members that aren't given here. A pair of members is compared in the methods that have both. The methods disagree on it if two put it in opposite orders, each by more than any stated margin, and it's otherwise too close to tell if one is within that margin. Signs are counted likewise. A percentage is null where the mean size is within the margin. Agreement between methods doesn't show that they're right.", "quantities": [{"quantity": "the energy to take up the last ligand, in eV", "methods_and_checks": ["A model of a step in thermal atomic layer etching. Materials and reagents are varied systematically, so this pair needn't be a known or workable etch. Each value is the energy of its equation's right side less the left, so a large positive one is a very unfavourable step. What isn't in square brackets is a gas. Each gas is the one written molecule, though some would condense or form dimers, as those of Al and Ga do strongly. Plane-wave PAW DFT, with no zero-point terms. Learned potentials proposed the structures, r²SCAN+rVV10 converged them, and any other method is a single point on those. RPBE has no dispersion term, so can put a state that dispersion binds, as it does a large adsorbed molecule, far too high. This sort of step hasn't been checked against measurements on surfaces. With two or more ligands on the atom, one search alone can miss a far lower form. "], "members": [{"member": "1", "note": "[surface] + CO → [Al with 1 CO]. With 1 CO, 1 of the surface's own F has gone to a new site, and that state's energy includes this, on which the methods can differ much. By a learned potential, the surface with 1 CO on its Al atom is metastable by about 0.3 eV. The whole face can rebuild to a lower form. Its own record lists a doubt.", "r²SCAN+rVV10": -0.3, "HSE06-D3(BJ)": -0.21, "rev-vdW-DF2": -0.16, "RPBE": 0.4, "ωB97M-V": -0.29}, {"member": "2", "note": "[Al with 1 CO] + CO → [Al with 2 CO]. With 1 CO, 1 of the surface's own F has gone to a new site, and that state's energy includes this, on which the methods can differ much. With 2 CO, 1 of the surface's own O has changed site. That state's energy includes this, on which the methods can differ much. With 2 CO, the Al atom has moved 4.5 Å from its site. In r²SCAN+rVV10 the last CO's uptake costs energy. Only forms that hold it on this Al atom were counted, so that state may be a forced one, whose energy includes the cost of opening the site, or a lower form was missed. The bonds that tie the atom to the surface fall from 5 to 4. By a learned potential, the surface with 2 CO on its Al atom is metastable by about 0.9 eV. The whole face can rebuild to a lower form. Its own record lists a doubt.", "r²SCAN+rVV10": 0.35, "HSE06-D3(BJ)": 0.52, "rev-vdW-DF2": 0.56, "RPBE": 1.17, "ωB97M-V": 0.59}], "agreement": {"margin": 0.03, "all methods but RPBE": {"on_each_member's_sign": {"agree": 2, "disagree": 0}, "on_each_pair's_order": {"agree": 1, "disagree": 0}}, "all methods": {"on_each_member's_sign": {"agree": 1, "disagree": 1}, "on_each_pair's_order": {"agree": 1, "disagree": 0}}, "HSE06-D3(BJ) against r²SCAN+rVV10": {"on_each_member's_sign": {"agree": 2, "disagree": 0}, "on_each_pair's_order": {"agree": 1, "disagree": 0}, "mean_difference": 0.13, "mean_absolute_difference_as_percent_of_the_mean_size": 40.0, "mean_absolute_difference_in_changes_between_members_as_percent_of_their_mean_size": 12.3}, "rev-vdW-DF2 against r²SCAN+rVV10": {"on_each_member's_sign": {"agree": 2, "disagree": 0}, "on_each_pair's_order": {"agree": 1, "disagree": 0}, "mean_difference": 0.175, "mean_absolute_difference_as_percent_of_the_mean_size": 53.8, "mean_absolute_difference_in_changes_between_members_as_percent_of_their_mean_size": 10.8}, "ωB97M-V against r²SCAN+rVV10": {"on_each_member's_sign": {"agree": 2, "disagree": 0}, "on_each_pair's_order": {"agree": 1, "disagree": 0}, "mean_difference": 0.125, "mean_absolute_difference_as_percent_of_the_mean_size": 38.5, "mean_absolute_difference_in_changes_between_members_as_percent_of_their_mean_size": 35.4}, "RPBE against r²SCAN+rVV10": {"on_each_member's_sign": {"agree": 1, "disagree": 1}, "on_each_pair's_order": {"agree": 1, "disagree": 0}, "mean_difference": 0.76, "mean_absolute_difference_as_percent_of_the_mean_size": 233.8, "mean_absolute_difference_in_changes_between_members_as_percent_of_their_mean_size": 18.5}}}, {"quantity": "the energy for the atom to leave with its ligands, in eV", "methods_and_checks": ["A model of a step in thermal atomic layer etching. Materials and reagents are varied systematically, so this pair needn't be a known or workable etch. Each value is the energy of its equation's right side less the left, so a large positive one is a very unfavourable step. What isn't in square brackets is a gas. Each gas is the one written molecule, though some would condense or form dimers, as those of Al and Ga do strongly. Plane-wave PAW DFT, with no zero-point terms. Learned potentials proposed the structures, r²SCAN+rVV10 converged them, and any other method is a single point on those. RPBE has no dispersion term, so can put a state that dispersion binds, as it does a large adsorbed molecule, far too high. This sort of step hasn't been checked against measurements on surfaces. With two or more ligands on the atom, one search alone can miss a far lower form. "], "members": [{"member": "1", "note": "[Al with 1 CO] → [vacancy] + AlF₃(CO). With 1 CO, 1 of the surface's own F has gone to a new site, and that state's energy includes this, on which the methods can differ much. By a learned potential, the surface with 1 CO on its Al atom is metastable by about 0.3 eV. The whole face can rebuild to a lower form. Its own record lists a doubt.", "r²SCAN+rVV10": 2.88, "HSE06-D3(BJ)": 2.74, "rev-vdW-DF2": 2.28, "RPBE": 0.85, "ωB97M-V": 2.83}, {"member": "2", "note": "[Al with 2 CO] → [vacancy] + AlF₃(CO)₂. With 2 CO, 1 of the surface's own O has changed site. That state's energy includes this, on which the methods can differ much. With 2 CO, the Al atom has moved 4.5 Å from its site. In r²SCAN+rVV10 the last CO's uptake costs energy. Only forms that hold it on this Al atom were counted, so that state may be a forced one, whose energy includes the cost of opening the site, or a lower form was missed. The bonds that tie the atom to the surface fall from 5 to 4. By a learned potential, the surface with 2 CO on its Al atom is metastable by about 0.9 eV. The whole face can rebuild to a lower form. Its own record lists a doubt.", "r²SCAN+rVV10": 2.1, "HSE06-D3(BJ)": 1.84, "rev-vdW-DF2": 1.37, "RPBE": -0.52, "ωB97M-V": 1.89}], "agreement": {"margin": 0.03, "all methods but RPBE": {"on_each_member's_sign": {"agree": 2, "disagree": 0}, "on_each_pair's_order": {"agree": 1, "disagree": 0}}, "all methods": {"on_each_member's_sign": {"agree": 1, "disagree": 1}, "on_each_pair's_order": {"agree": 1, "disagree": 0}}, "HSE06-D3(BJ) against r²SCAN+rVV10": {"on_each_member's_sign": {"agree": 2, "disagree": 0}, "on_each_pair's_order": {"agree": 1, "disagree": 0}, "mean_difference": -0.2, "mean_absolute_difference_as_percent_of_the_mean_size": 8.0, "mean_absolute_difference_in_changes_between_members_as_percent_of_their_mean_size": 15.4}, "rev-vdW-DF2 against r²SCAN+rVV10": {"on_each_member's_sign": {"agree": 2, "disagree": 0}, "on_each_pair's_order": {"agree": 1, "disagree": 0}, "mean_difference": -0.665, "mean_absolute_difference_as_percent_of_the_mean_size": 26.7, "mean_absolute_difference_in_changes_between_members_as_percent_of_their_mean_size": 16.7}, "ωB97M-V against r²SCAN+rVV10": {"on_each_member's_sign": {"agree": 2, "disagree": 0}, "on_each_pair's_order": {"agree": 1, "disagree": 0}, "mean_difference": -0.13, "mean_absolute_difference_as_percent_of_the_mean_size": 5.2, "mean_absolute_difference_in_changes_between_members_as_percent_of_their_mean_size": 20.5}, "RPBE against r²SCAN+rVV10": {"on_each_member's_sign": {"agree": 1, "disagree": 1}, "on_each_pair's_order": {"agree": 1, "disagree": 0}, "mean_difference": -2.33, "mean_absolute_difference_as_percent_of_the_mean_size": 93.4, "mean_absolute_difference_in_changes_between_members_as_percent_of_their_mean_size": 75.6}}}, {"quantity": "the energy of the whole removal from this site, in eV", "methods_and_checks": ["A model of a step in thermal atomic layer etching. Materials and reagents are varied systematically, so this pair needn't be a known or workable etch. Each value is the energy of its equation's right side less the left, so a large positive one is a very unfavourable step. What isn't in square brackets is a gas. Each gas is the one written molecule, though some would condense or form dimers, as those of Al and Ga do strongly. Plane-wave PAW DFT, with no zero-point terms. Learned potentials proposed the structures, r²SCAN+rVV10 converged them, and any other method is a single point on those. RPBE has no dispersion term, so can put a state that dispersion binds, as it does a large adsorbed molecule, far too high. This sort of step hasn't been checked against measurements on surfaces. With two or more ligands on the atom, one search alone can miss a far lower form. "], "members": [{"member": "1", "note": "[surface] + CO → [vacancy] + AlF₃(CO). The whole face can rebuild to a lower form. Its own record lists a doubt.", "r²SCAN+rVV10": 2.58, "HSE06-D3(BJ)": 2.52, "rev-vdW-DF2": 2.12, "RPBE": 1.24, "ωB97M-V": 2.54}, {"member": "2", "note": "[surface] + 2 CO → [vacancy] + AlF₃(CO)₂. The whole face can rebuild to a lower form. Its own record lists a doubt.", "r²SCAN+rVV10": 2.15, "HSE06-D3(BJ)": 2.14, "rev-vdW-DF2": 1.78, "RPBE": 1.04, "ωB97M-V": 2.19}], "agreement": {"margin": 0.03, "all methods but RPBE": {"on_each_member's_sign": {"agree": 2, "disagree": 0}, "on_each_pair's_order": {"agree": 1, "disagree": 0}}, "all methods": {"on_each_member's_sign": {"agree": 2, "disagree": 0}, "on_each_pair's_order": {"agree": 1, "disagree": 0}}, "HSE06-D3(BJ) against r²SCAN+rVV10": {"on_each_member's_sign": {"agree": 2, "disagree": 0}, "on_each_pair's_order": {"agree": 1, "disagree": 0}, "mean_difference": -0.035, "mean_absolute_difference_as_percent_of_the_mean_size": 1.5, "mean_absolute_difference_in_changes_between_members_as_percent_of_their_mean_size": 11.6}, "rev-vdW-DF2 against r²SCAN+rVV10": {"on_each_member's_sign": {"agree": 2, "disagree": 0}, "on_each_pair's_order": {"agree": 1, "disagree": 0}, "mean_difference": -0.415, "mean_absolute_difference_as_percent_of_the_mean_size": 17.5, "mean_absolute_difference_in_changes_between_members_as_percent_of_their_mean_size": 20.9}, "ωB97M-V against r²SCAN+rVV10": {"on_each_member's_sign": {"agree": 2, "disagree": 0}, "on_each_pair's_order": {"agree": 1, "disagree": 0}, "mean_difference": 0.0, "mean_absolute_difference_as_percent_of_the_mean_size": 1.7, "mean_absolute_difference_in_changes_between_members_as_percent_of_their_mean_size": 18.6}, "RPBE against r²SCAN+rVV10": {"on_each_member's_sign": {"agree": 2, "disagree": 0}, "on_each_pair's_order": {"agree": 1, "disagree": 0}, "mean_difference": -1.23, "mean_absolute_difference_as_percent_of_the_mean_size": 51.8, "mean_absolute_difference_in_changes_between_members_as_percent_of_their_mean_size": 53.5}}}]}